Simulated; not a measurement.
{"material": "Im-3m Nb(110) on Pmmn CrSBr(001)", "family": "metals on semiconductors and insulators", "design": {"substrate": "CrSBr", "film": "Nb", "fit": 1}, "method": "One abrupt interface between two stoichiometric slabs in vacuum, at 0 K, with the film strained to the substrate. Indices are on the axes of each space group's standard setting. Each crystal was relaxed beforehand in r²SCAN+rVV10 in VASP. The learned potential PET-MAD ranked its faces and endings, and with D3 chose the arrangement, and but for magnetic metals and some other magnets set the film's thinning and inner displacements and each slab's far face, which DFT holds as they are. r²SCAN+rVV10 in our DFT code (PAW, 480 eV, dipole correction) relaxed up to 6 Å on each side of the interface, and the same atoms of each slab alone, for up to three pairs of endings. The values are those of the pair with the highest work of separation less the cost of its two cuts, which is the potential's less what the bare slabs gain in DFT. Band edges are those of the unstrained bulk crystals in HSE06, plus any spin–orbit shift from r²SCAN in VASP, lined up by the atoms' potentials in each slab's middle, and followed to the interface along any field there.", "check_against_measurements": {"summary": "The barriers were compared with published measurements on 249 pairs, whatever face was measured and with a pair's two barriers related by its measured gap, and were 0.45 eV off for electrons and 0.53 for holes (root mean square), with the largest misses on wide gaps. Their differences between two substrates under one metal beat predicting none, though for electrons only narrowly without the gaps of over 5 eV, but those between two metals on one substrate didn't: they were 0.44 eV off against 0.38, though 70% of those measured at 0.2 eV or more had the right sign. The works were compared with those of 62 pairs, mostly from liquid drops on ceramics or glass and then raised by 28% (the median by which the solid metals' calculated surface energies exceed their liquids' measured surface tensions), and were 0.76 J/m² too high on average, most of all on nitrides, SiC and diamond, and their differences were worse than predicting none (1.04 against 0.54 J/m²). The dipole is unchecked. Where two metals' barriers were calculated to differ by 0.65 eV or more, the measured difference was typically a third of that, so a ranking of metals is the calculation's, and may not hold in real contacts. The 25 electron barriers that were calculated at 0.6 eV or less, with 1.5 eV or more for holes, were 0.5 eV too low on average. About a fifth of the library was added after this comparison: most of its magnets, ordered alloys and semimetals, every crystal of over 24 atoms, and those with Pr, Nd or a noble gas. Eleven electron barriers with those metals, seven of them Cr's, were then 0.77 eV off, or 0.43 without Cr on BN, which was 2.2 eV too low. Three more were stopped unfinished.", "properties": {"electron barrier": {"bar": "missed, with an error in a change of substrate of 0.63 eV, against a bar of 0.40 and 1.31 for predicting no change", "least_change_taken_as_resolved": "0.65 eV"}, "hole barrier": {"bar": "missed, with an error in a change of substrate of 0.80 eV, against a bar of 0.40 and 1.71 for predicting no change", "least_change_taken_as_resolved": "0.8 eV"}}, "failed": {"a barrier's change between two metals on one substrate": "an error of 0.44 eV, against a bar of 0.40 and 0.38 for predicting no change", "work of separation": "an error in a change of 1.04 J/m², against a bar of 0.45 and 0.54 for predicting no change"}}, "known_limit": "Against measurements of liquid metals on crystals with a gap, this method's works of separation did worse than predicting no change. They are those of ideal, clean faces, and can be many times the measured ones, above all on diamond, SiC and nitrides.", "warnings": ["HSE06 can miss a magnet's gap by over 1 eV. It makes those of iron(III)'s and chromium(III)'s oxides too wide, and those of manganese(II)'s compounds too narrow.", "Nothing tests how far the two crystals would react in time, or whether this interface could be grown. Other faces, endings or oxygen contents can give very different values."], "substrate": {"formula": "CrSBr", "space_group": "Pmmn", "lattice_lengths_A": [3.525, 4.746, 7.974], "face": "(001)", "cells_in_the_ending": 1, "outer_planes_before_relaxing": "Br, Cr at 1.8 Å, S at 2.2 Å", "on_the_relaxed_bare_face": "each element's outermost atom lies at a depth of 0.0 Å for Br, 1.8 Å for Cr and 2.2 Å for S", "hse06_gap_eV": 1.73, "r2scan_rvv10_gap_without_spin_orbit_coupling_eV": 0.89, "spin_orbit_coupling_included": true, "bare_ionisation_energy_eV": 6.88, "bare_electron_affinity_eV": 5.15}, "film": {"formula": "Nb", "space_group": "Im-3m", "lattice_lengths_A": [3.294, 3.294, 3.294], "face": "(110)", "cells_in_the_ending": 1, "outer_planes_before_relaxing": "Nb, Nb at 2.3 Å", "note": "The lattice lengths are the unstrained crystal's, and the bare levels the strained film's.", "bare_work_function_eV": 4.72}, "fit": "9 cells of Nb(110) on 4 of CrSBr(001), with [1-11] along [210], in 66.9 Å² and 117 atoms; the film is strained by +0.9% and −4.0% in the plane and +2.7% along its normal", "values": {"electron_barrier_eV": 0.37, "hole_barrier_eV": 1.36, "work_of_separation_J_per_m2": 0.81, "shortest_distance_across_A": 2.75, "interface_dipole_eV": -0.8}, "standard_errors": {}, "definitions": {"electron_barrier_eV": "The substrate's conduction edge less the Fermi level.", "hole_barrier_eV": "The Fermi level less the substrate's valence edge.", "work_of_separation_J_per_m2": "The energy to part the interface into two relaxed slabs, with the film still strained.", "shortest_distance_across_A": "The shortest distance between an atom of the substrate and one of the film.", "interface_dipole_eV": "How far joining raises the film's levels against the substrate's, from where a common vacuum level puts them."}, "search": ["the learned potential PET-MAD, with D3's dispersion, relaxed 32 placings, and has a work of separation of 0.40 J/m² for this one", "CrSBr ends, before relaxing and in one cell of its face, in Br, Cr at 1.8 Å, S at 2.2 Å", "the potential has no spin, and was given Al in place of Cr", "in the search, magnetic CrSBr kept its bulk's structure throughout"], "other_endings": [], "bonding": "shortest distance across 2.75 Å (Nb–Br, the film's atom first); contacts within 1.17 times their covalent radii and 0.7 Å of both atoms' shortest: Nb–Br 12.0 per nm² at 2.75–3.30 Å", "magnetism": ["bulk CrSBr is ferromagnetic, with 3.1 µB on Cr and 3.0 µB for each formula unit, which came lowest from 7 collinear starts in VASP's r²SCAN before it was relaxed, though another nearly ties with it; longer and non-collinear orders weren't tried, and the real crystal's may differ", "in our DFT code's spheres, which differ from VASP's, its magnetic atoms nearest the interface have 3.0 µB on Cr, against 2.8 µB on Cr at the bare face; inside the slab they have 2.8 µB on Cr", "CrSBr's spin–orbit shifts are for one arbitrary direction of its spins", "with spins started as in the bulk, the joined cell has 74.5 µB, and its parts 72.0"], "moments_of_the_structures_atoms_bohr_magnetons": [-0.0, 2.78, -0.11, -0.11, 2.78, -0.0, -0.0, 2.78, -0.11, -0.11, 2.78, -0.0, -0.01, 2.9, -0.13, -0.09, 3.03, -0.0, -0.0, 2.78, -0.11, -0.11, 2.78, -0.0, -0.0, 2.78, -0.11, -0.11, 2.78, -0.0, -0.01, 2.9, -0.12, -0.09, 3.03, -0.01, -0.0, 2.78, -0.11, -0.11, 2.78, -0.0, -0.0, 2.78, -0.11, -0.11, 2.78, -0.0, -0.01, 2.9, -0.13, -0.09, 3.0, -0.0, -0.0, 2.78, -0.11, -0.11, 2.78, -0.0, -0.0, 2.78, -0.11, -0.11, 2.78, -0.0, -0.01, 2.9, -0.12, -0.09, 3.03, -0.01, 0.0, 0.0, 0.01, 0.01, -0.01, 0.01, 0.0, -0.0, -0.0, 0.07, 0.01, 0.0, 0.01, -0.0, 0.05, 0.0, 0.0, 0.01, 0.01, -0.0, 0.01, 0.0, 0.01, 0.0, 0.02, 0.01, 0.01, -0.0, 0.0, 0.08, 0.0, 0.0, -0.0, 0.01, 0.01, 0.0, 0.01, -0.0, 0.0, 0.02, -0.0, 0.0, 0.01, 0.0, -0.02], "structure": {"cell_A": [[7.051, 4.746, 0.0], [-7.051, 4.746, 0.0], [0.0, 0.0, 48.0]], "symbols": "Br Cr S S Cr Br Br Cr S S Cr Br Br Cr S S Cr Br Br Cr S S Cr Br Br Cr S S Cr Br Br Cr S S Cr Br Br Cr S S Cr Br Br Cr S S Cr Br Br Cr S S Cr Br Br Cr S S Cr Br Br Cr S S Cr Br Br Cr S S Cr Br Nb Nb Nb Nb Nb Nb Nb Nb Nb Nb Nb Nb Nb Nb Nb Nb Nb Nb Nb Nb Nb Nb Nb Nb Nb Nb Nb Nb Nb Nb Nb Nb Nb Nb Nb Nb Nb Nb Nb Nb Nb Nb Nb Nb Nb", "substrate_atoms": 72, "positions_from_the_learned_potential_A": [[-3.53, 7.12, 7.11], [-1.76, 7.12, 8.89], [-1.76, 4.75, 9.29], [-3.53, 7.12, 10.5], [-3.53, 4.75, 10.91], [-1.76, 4.75, 12.68], [-3.53, 7.12, 15.09], [-1.76, 7.12, 16.86], [-1.76, 4.75, 17.27], [-3.53, 7.12, 18.48], [-3.53, 4.75, 18.88], [-1.76, 4.75, 20.66], [-3.53, 7.12, 23.06], [-1.76, 7.12, 24.84], [-1.76, 4.75, 25.24], [-3.53, 7.12, 26.45], [-3.53, 4.75, 26.85], [-1.76, 4.75, 28.63], [0.0, 2.37, 7.11], [1.76, 2.37, 8.89], [-5.29, 4.75, 9.29], [0.0, 2.37, 10.5], [0.0, 0.0, 10.91], [-5.29, 4.75, 12.68], [0.0, 2.37, 15.09], [1.76, 2.37, 16.86], [-5.29, 4.75, 17.27], [0.0, 2.37, 18.48], [0.0, 0.0, 18.88], [-5.29, 4.75, 20.66], [0.0, 2.37, 23.06], [1.76, 2.37, 24.84], [-5.29, 4.75, 25.24], [0.0, 2.37, 26.45], [0.0, 0.0, 26.85], [-5.29, 4.75, 28.63], [0.0, 7.12, 7.11], [1.76, 7.12, 8.89], [1.76, 4.75, 9.29], [0.0, 7.12, 10.5], [0.0, 4.75, 10.91], [1.76, 4.75, 12.68], [0.0, 7.12, 15.09], [1.76, 7.12, 16.86], [1.76, 4.75, 17.27], [0.0, 7.12, 18.48], [0.0, 4.75, 18.88], [1.76, 4.75, 20.66], [0.0, 7.12, 23.06], [1.76, 7.12, 24.84], [1.76, 4.75, 25.24], [0.0, 7.12, 26.45], [0.0, 4.75, 26.85], [1.76, 4.75, 28.63], [3.53, 7.12, 7.11], [-1.76, 2.37, 8.89], [5.29, 4.75, 9.29], [3.53, 7.12, 10.5], [3.53, 4.75, 10.91], [5.29, 4.75, 12.68], [3.53, 7.12, 15.09], [-1.76, 2.37, 16.86], [5.29, 4.75, 17.27], [3.53, 7.12, 18.48], [3.53, 4.75, 18.88], [5.29, 4.75, 20.66], [3.53, 7.12, 23.06], [-1.76, 2.37, 24.84], [5.29, 4.75, 25.24], [3.53, 7.12, 26.45], [3.53, 4.75, 26.85], [5.29, 4.75, 28.63], [1.96, 7.56, 40.89], [3.53, 7.03, 38.61], [1.96, 7.56, 36.21], [3.52, 7.03, 33.8], [1.97, 7.59, 31.54], [-2.74, 4.4, 40.89], [-1.17, 3.87, 38.61], [-2.74, 4.39, 36.21], [-1.18, 3.86, 33.81], [-2.68, 4.4, 31.43], [-0.39, 5.98, 40.89], [1.18, 5.45, 38.61], [-0.39, 5.98, 36.21], [1.18, 5.47, 33.82], [-0.4, 6.06, 31.58], [-1.96, 1.76, 40.89], [-0.39, 1.23, 38.61], [-1.96, 1.76, 36.21], [-0.4, 1.22, 33.81], [-1.98, 1.74, 31.52], [0.39, 3.35, 40.89], [1.96, 2.82, 38.61], [0.39, 3.34, 36.21], [1.95, 2.81, 33.84], [0.38, 3.28, 31.62], [2.74, 4.93, 40.89], [4.31, 4.4, 38.61], [2.74, 4.92, 36.21], [4.31, 4.41, 33.81], [2.67, 4.92, 31.43], [-1.18, 8.62, 40.89], [0.39, 8.09, 38.61], [-1.17, 8.61, 36.21], [0.41, 8.11, 33.82], [-1.19, 8.63, 31.42], [-5.88, 5.45, 40.89], [-4.31, 4.92, 38.61], [-5.87, 5.45, 36.21], [-4.31, 4.91, 33.82], [-5.86, 5.46, 31.41], [-3.53, 7.04, 40.89], [-1.96, 6.51, 38.61], [-3.52, 7.03, 36.21], [-1.94, 6.52, 33.83], [-3.53, 7.04, 31.68]], "relaxed_positions_A": [[-3.53, 7.12, 7.11], [-1.76, 7.12, 8.89], [-1.76, 4.75, 9.29], [-3.53, 7.12, 10.5], [-3.53, 4.75, 10.91], [-1.76, 4.75, 12.68], [-3.53, 7.12, 15.09], [-1.76, 7.12, 16.86], [-1.76, 4.75, 17.27], [-3.53, 7.12, 18.48], [-3.53, 4.75, 18.88], [-1.76, 4.75, 20.66], [-3.53, 7.12, 23.06], [-1.76, 7.12, 24.86], [-1.76, 4.74, 25.2], [-3.53, 7.12, 26.53], [-3.51, 4.75, 26.77], [-1.75, 4.84, 28.8], [0.0, 2.37, 7.11], [1.76, 2.37, 8.89], [-5.29, 4.75, 9.29], [0.0, 2.37, 10.5], [0.0, 0.0, 10.91], [-5.29, 4.75, 12.68], [0.0, 2.37, 15.09], [1.76, 2.37, 16.86], [-5.29, 4.75, 17.27], [0.0, 2.37, 18.48], [0.0, 0.0, 18.88], [-5.29, 4.75, 20.66], [0.0, 2.37, 23.06], [1.76, 2.37, 24.86], [-5.29, 4.75, 25.22], [0.01, 2.37, 26.52], [0.0, -0.0, 26.8], [-5.29, 4.55, 28.79], [0.0, 7.12, 7.11], [1.76, 7.12, 8.89], [1.76, 4.75, 9.29], [0.0, 7.12, 10.5], [0.0, 4.75, 10.91], [1.76, 4.75, 12.68], [0.0, 7.12, 15.09], [1.76, 7.12, 16.86], [1.76, 4.75, 17.27], [0.0, 7.12, 18.48], [0.0, 4.75, 18.88], [1.76, 4.75, 20.66], [0.0, 7.12, 23.06], [1.76, 7.12, 24.86], [1.76, 4.75, 25.19], [-0.01, 7.12, 26.52], [-0.0, 4.74, 26.74], [1.75, 4.71, 28.78], [3.53, 7.12, 7.11], [-1.76, 2.37, 8.89], [5.29, 4.75, 9.29], [3.53, 7.12, 10.5], [3.53, 4.75, 10.91], [5.29, 4.75, 12.68], [3.53, 7.12, 15.09], [-1.76, 2.37, 16.86], [5.29, 4.75, 17.27], [3.53, 7.12, 18.48], [3.53, 4.75, 18.88], [5.29, 4.75, 20.66], [3.53, 7.12, 23.06], [-1.76, 2.37, 24.86], [5.29, 4.75, 25.22], [3.53, 7.12, 26.52], [3.51, 4.74, 26.78], [5.3, 4.9, 28.8], [1.95, 7.57, 40.8], [3.52, 7.04, 38.52], [1.96, 7.56, 36.12], [3.52, 7.04, 33.7], [1.97, 7.59, 31.32], [-2.75, 4.41, 40.8], [-1.18, 3.88, 38.52], [-2.74, 4.4, 36.12], [-1.17, 3.86, 33.69], [-2.73, 4.35, 31.34], [-0.4, 5.99, 40.8], [1.17, 5.46, 38.52], [-0.39, 5.98, 36.12], [1.17, 5.47, 33.7], [-0.43, 6.08, 31.39], [-1.96, 1.77, 40.8], [-0.39, 1.24, 38.52], [-1.96, 1.76, 36.12], [-0.4, 1.23, 33.72], [-1.98, 1.74, 31.32], [0.39, 3.35, 40.8], [1.96, 2.82, 38.52], [0.39, 3.34, 36.12], [1.95, 2.82, 33.74], [0.42, 3.25, 31.41], [2.74, 4.93, 40.8], [4.31, 4.4, 38.52], [2.74, 4.93, 36.12], [4.31, 4.41, 33.73], [2.73, 4.94, 31.34], [-1.18, 8.62, 40.8], [0.39, 8.09, 38.52], [-1.18, 8.62, 36.12], [0.4, 8.1, 33.71], [-1.19, 8.58, 31.33], [-5.88, 5.46, 40.8], [-4.31, 4.93, 38.52], [-5.88, 5.45, 36.12], [-4.31, 4.91, 33.72], [-5.86, 5.5, 31.34], [-3.53, 7.04, 40.8], [-1.96, 6.51, 38.52], [-3.53, 7.04, 36.12], [-1.96, 6.51, 33.73], [-3.52, 7.05, 31.46]], "largest_force_eV_per_A": 0.068}, "notes_on_the_results": {"warnings": ["Real CrSBr is an antiferromagnet, whose ferromagnetic layers alternate in direction."]}, "run_times": ["structure search with the learned potential PET-MAD and D3 (117 atoms): 97 s on 16 vCPUs (AMD EPYC).", "r²SCAN+rVV10 potentials and edges of a bulk crystal in our DFT code (6 atoms): 9 s on 16 vCPUs (AMD EPYC).", "HSE06 band edges of a bulk crystal in our DFT code (6 atoms): 20 s on 16 vCPUs (Intel Xeon).", "r²SCAN+rVV10 relaxation of a slab in our DFT code, 3 runs (45 to 117 atoms): 30 to 1,069 s each on 16 vCPUs (Intel Xeon).", "r²SCAN+rVV10 single point of a slab in our DFT code (117 atoms): 490 s on 60 vCPUs (Intel Xeon).", "r²SCAN+rVV10 single point of a slab in our DFT code, 2 runs (45 to 72 atoms): 46 to 80 s each on 16 vCPUs (Intel Xeon)."]}